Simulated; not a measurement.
{"formula": "Y2Ga3Sn", "space_group": "Pmm2", "property": "orbital make-up of the electronic states", "method": {"name": "r²SCAN, with Löwdin's projections of the states", "program": "our DFT code", "known_error": "In our tests on 61 crystals, our DFT code and VASP agreed within 0.05 eV on a centre and 1 point on a share nine times in ten, but another choice of orbitals often changes a share by 10 to 60% of itself, and typically moves a centre by 0.1 eV, or by 0.3 for an early metal's d and 0.7 for a metal's p."}, "notes": ["Our DFT code projects the states on free atoms' orbitals, made orthogonal by Löwdin's method, and our own script averages over energy, so counts and shares are approximate.", "A shell's centre is the mean energy of the middle 80% of its filled states, over all its element's atoms, and its marks are the means around their 10% and 90% points. Its count includes its share of the bonds, so a formally empty shell has one too.", "Energies are from the Fermi level, and states are counted down to −17 eV. A shell may have gaps between its marks, so its centre is a mean and needn't be a level. Weight in a distant band can pull a mark far out, and the centre too.", "Densities of states are of both spins, and are converged to about 5%, except beside narrow peaks and in dips. Those at the Fermi level are averaged over about 0.1 eV, so beside a steep edge they take in its tail.", "The rest of the states lies in shells that aren't named, such as most elements' outer s, or in no orbital, as between the atoms. Most metals' empty p shells aren't projected on, so their neighbours' counts and shares take in part of that weight.", "The d shell of Y is wide enough to take in part of the neighbours' states, so its weight in the filled states and at the Fermi level can be too high.", "These states are calculated without spin–orbit coupling, which would split Sn 5p."], "structure": {"cell": {"a": 4.15, "b": 4.286, "c": 7.471}, "sites": [["Y", "1a", 0, 0, 0], ["Y", "1b", 0, 0.5, 0.5195], ["Ga", "1c", 0.5, 0, 0.3633], ["Ga", "1c", 0.5, 0, 0.6833], ["Ga", "1d", 0.5, 0.5, 0.8291], ["Sn", "1d", 0.5, 0.5, 0.1745]], "relaxed_in": "r²SCAN", "starting_structure": "a guess, made by putting other elements into a structure that a learned potential had relaxed, and scaling its cell"}, "values": {"filled_shells": {"Y 4d": {"electrons_per_atom": 2.1, "centre_eV": -2.15, "lower_mark_eV": -7.2, "upper_mark_eV": -0.3}, "Ga 4s": {"electrons_per_atom": 1.0, "centre_eV": -7.64, "lower_mark_eV": -10.1, "upper_mark_eV": -3.8}, "Ga 4p": {"electrons_per_atom": 2.4, "centre_eV": -3.32, "lower_mark_eV": -8.0, "upper_mark_eV": -1.0}, "Sn 5s": {"electrons_per_atom": 1.1, "centre_eV": -8.66, "lower_mark_eV": -10.4, "upper_mark_eV": -4.6}, "Sn 5p": {"electrons_per_atom": 2.8, "centre_eV": -3.44, "lower_mark_eV": -7.4, "upper_mark_eV": -1.3}}, "states_at_the_fermi_level_per_eV_per_atom": 0.3, "mean_states_per_eV_per_atom_in_ranges_from_the_fermi_level": {"−1.5 to 0 eV": 0.44, "−0.3 to 0 eV": 0.33, "0 to 0.3 eV": 0.3, "0 to 1.5 eV": 0.39}, "shares_at_the_fermi_level_percent": {"Y 4d": 67, "Ga 4p": 21, "Sn 5p": 6, "Ga 4s": 3, "Sn 5s": 1, "the rest": 3}, "states_at_the_fermi_level_per_eV_per_atom_of_its_element": {"Y 4d": 0.61, "Ga 4s": 0.016, "Ga 4p": 0.13, "Sn 5s": 0.011, "Sn 5p": 0.11}}, "ground_state": {"method": "r²SCAN", "program": "our DFT code", "energy_above_hull_meV_per_atom": 69, "magnetic_order": "none"}, "notes_on_the_results": {"notes": ["Within 1.5 eV of the Fermi level the density of states, per eV and atom and averaged over about 0.1 eV, is highest (0.73) at +1.30 eV. Within 1.5 eV of the Fermi level it is lowest (0.13) at +0.70 eV."]}, "run_times": {"this_property": ["Our DFT code, r²SCAN single point with density of states (6 atoms, 360 k-points, 2,160-point k-mesh for the density of states): 30 s on 16 vCPUs (AMD EPYC)."]}}